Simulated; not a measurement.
{"formula": "FrCuF3", "space_group": "I4/mcm", "property": "band gap", "method": {"name": "HSE06, without phonons or spin–orbit coupling, but for the values that name the coupling", "program": "dft", "known_error": "In our tests on 44 magnetic insulators of 3d metals, HSE06 missed the measured gap, mostly an edge of absorption, by 0.7 eV on average, and was usually too wide."}, "notes": ["Whether the gap is direct is judged in the zone of the magnetic cell, which is twice as large as the crystal's primitive cell and folds its bands.", "Excitations within a partly filled d shell can absorb light far below this gap.", "That is with the moments along c, and is only an estimate, since a magnet's band edges may be other states in the two methods.", "The remaining notes are on the crystal's structure and ground state.", "Nearly all the compounds of Fr from which the hull is built are copies of like elements' compounds, so a missing competing phase is likelier than usual.", "r²SCAN can choose the wrong magnetic order, or give one to a crystal that really has none."], "values": {"band_gap_eV": 4.96, "gap_type": "direct", "least_direct_gap_eV": 4.96, "band_gap_with_spin_orbit_eV": 4.95, "sizes_of_the_largest_moments_within_atomic_spheres_μB": {"Cu": 0.79}}, "structure": {"cell": {"a": 6.67, "c": 7.887}, "sites": [["Fr", "4a", 0, 0, 0.25], ["Cu", "4d", 0, 0.5, 0], ["F", "4b", 0, 0.5, 0.25], ["F", "8h", 0.1952, 0.6952, 0]], "relaxed_in": "r²SCAN", "starting_structure": "a guess, made by putting other elements into another crystal's structure, with its cell estimated from like compounds, by learned potentials and a fit to DFT's volumes"}, "ground_state": {"method": "r²SCAN", "program": "dft", "energy_above_hull_meV_per_atom": 9, "band_gap_eV": 2.04, "band_gap_with_spin_orbit_eV": 2.03, "magnetic_order": "antiferromagnetic"}, "notes_on_the_results": {"notes": ["The gap with spin–orbit coupling is HSE06's, less the 0.01 eV that the coupling takes from the gap in r²SCAN on this structure."]}, "run_times": {"this_property": ["HSE06 single point with band energies (20 atoms, 3×3×3 k-mesh, bands at 2 k-points, spin-polarised): 70 s on 32 vCPUs (Intel Xeon)."]}}